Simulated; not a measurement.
{"material": "Fm-3m Au(100) on P4₂/mnm GeO₂(100)", "family": "metals on semiconductors and insulators", "design": {"substrate": "GeO2", "film": "Au", "fit": 1}, "method": "One abrupt interface between two stoichiometric slabs in vacuum, at 0 K, with the film strained to the substrate. Indices are on the axes of each space group's standard setting. Each crystal was relaxed beforehand in r²SCAN+rVV10 in VASP. The learned potential PET-MAD ranked its faces and endings, and with D3 chose the arrangement, and but for magnetic metals and some other magnets set the film's thinning and inner displacements and each slab's far face, which DFT holds as they are. r²SCAN+rVV10 in our DFT code (PAW, 480 eV, dipole correction) relaxed up to 6 Å on each side of the interface, and the same atoms of each slab alone, for up to three pairs of endings. The values are those of the pair with the highest work of separation less the cost of its two cuts, which is the potential's less what the bare slabs gain in DFT. Band edges are those of the unstrained bulk crystals in HSE06, plus any spin–orbit shift from r²SCAN in VASP, lined up by the atoms' potentials in each slab's middle, and followed to the interface along any field there.", "check_against_measurements": {"summary": "The barriers were compared with published measurements on 249 pairs, whatever face was measured and with a pair's two barriers related by its measured gap, and were 0.45 eV off for electrons and 0.53 for holes (root mean square), with the largest misses on wide gaps. Their differences between two substrates under one metal beat predicting none, though for electrons only narrowly without the gaps of over 5 eV, but those between two metals on one substrate didn't: they were 0.44 eV off against 0.38, though 70% of those measured at 0.2 eV or more had the right sign. The works were compared with those of 62 pairs, mostly from liquid drops on ceramics or glass and then raised by 28% (the median by which the solid metals' calculated surface energies exceed their liquids' measured surface tensions), and were 0.76 J/m² too high on average, most of all on nitrides, SiC and diamond, and their differences were worse than predicting none (1.04 against 0.54 J/m²). The dipole is unchecked. Where two metals' barriers were calculated to differ by 0.65 eV or more, the measured difference was typically a third of that, so a ranking of metals is the calculation's, and may not hold in real contacts. The 25 electron barriers that were calculated at 0.6 eV or less, with 1.5 eV or more for holes, were 0.5 eV too low on average. About a fifth of the library was added after this comparison: most of its magnets, ordered alloys and semimetals, every crystal of over 24 atoms, and those with Pr, Nd or a noble gas. Eleven electron barriers with those metals, seven of them Cr's, were then 0.77 eV off, or 0.43 without Cr on BN, which was 2.2 eV too low. Three more were stopped unfinished.", "properties": {"electron barrier": {"bar": "missed, with an error in a change of substrate of 0.63 eV, against a bar of 0.40 and 1.31 for predicting no change", "least_change_taken_as_resolved": "0.65 eV"}, "hole barrier": {"bar": "missed, with an error in a change of substrate of 0.80 eV, against a bar of 0.40 and 1.71 for predicting no change", "least_change_taken_as_resolved": "0.8 eV"}}, "failed": {"a barrier's change between two metals on one substrate": "an error of 0.44 eV, against a bar of 0.40 and 0.38 for predicting no change", "work of separation": "an error in a change of 1.04 J/m², against a bar of 0.45 and 0.54 for predicting no change"}}, "warnings": ["Nothing tests how far the two crystals would react in time, or whether this interface could be grown. Other faces, endings or oxygen contents can give very different values."], "caution": "Some of these results are doubtful; see the notes after them.", "substrate": {"formula": "GeO2", "space_group": "P4_2/mnm", "lattice_lengths_A": [4.4, 4.4, 2.875], "face": "(100)", "cells_in_the_ending": 1, "outer_planes_before_relaxing": "O, Ge at 0.9 Å, O at 1.7 Å, O at 2.2 Å", "on_the_relaxed_bare_face": "each element's outermost atom lies at a depth of 0.0 Å for O and 1.0 Å for Ge", "hse06_gap_eV": 3.75, "r2scan_rvv10_gap_without_spin_orbit_coupling_eV": 2.51, "spin_orbit_coupling_included": true, "bare_ionisation_energy_eV": 9.57, "bare_electron_affinity_eV": 5.82}, "film": {"formula": "Au", "space_group": "Fm-3m", "lattice_lengths_A": [4.112, 4.112, 4.112], "face": "(100)", "cells_in_the_ending": 1, "outer_planes_before_relaxing": "Au, Au at 2.1 Å", "note": "The lattice lengths are the unstrained crystal's, and the bare levels the strained film's.", "bare_work_function_eV": 5.14}, "fit": "3 cells of Au(100) on 2 of GeO₂(100), with [011] along [001], in 25.3 Å² and 66 atoms; the film is strained by +0.9% and −1.1% in the plane and +0.1% along its normal", "values": {"electron_barrier_eV": -0.22, "hole_barrier_eV": 3.97, "work_of_separation_J_per_m2": 0.55, "shortest_distance_across_A": 2.58, "interface_dipole_eV": -0.46}, "standard_errors": {"electron_barrier_eV": 0.22, "hole_barrier_eV": 0.22, "interface_dipole_eV": 0.22}, "definitions": {"electron_barrier_eV": "The substrate's conduction edge less the Fermi level.", "hole_barrier_eV": "The Fermi level less the substrate's valence edge.", "work_of_separation_J_per_m2": "The energy to part the interface into two relaxed slabs, with the film still strained.", "shortest_distance_across_A": "The shortest distance between an atom of the substrate and one of the film.", "interface_dipole_eV": "How far joining raises the film's levels against the substrate's, from where a common vacuum level puts them.", "standard_errors": "Rough allowances for tied endings, a field in a slab, charge in r²SCAN's bands or a semimetal's gap on the k-mesh. They aren't statistical, and leave out the method's own error."}, "search": ["the learned potential PET-MAD, with D3's dispersion, relaxed 32 placings, and has a work of separation of 0.55 J/m² for this one", "GeO₂ ends, before relaxing and in one cell of its face, in O, Ge at 0.9 Å, O at 1.7 Å, O at 2.2 Å"], "other_endings": [], "bonding": "shortest distance across 2.58 Å (Au–O, the film's atom first); contacts within 1.17 times their covalent radii and 0.7 Å of both atoms' shortest: none", "structure": {"cell_A": [[2.875, 0.0, 0.0], [0.0, 8.799, 0.0], [0.0, 0.0, 43.2]], "symbols": "O Ge O O Ge O O Ge O O Ge O O Ge O O Ge O O Ge O O Ge O O Ge O O Ge O O Ge O O Ge O O Ge O O Ge O O Ge O O Ge O Au Au Au Au Au Au Au Au Au Au Au Au Au Au Au Au Au Au", "substrate_atoms": 48, "positions_from_the_learned_potential_A": [[2.87, 1.6, 6.54], [1.44, 2.12, 7.52], [0.0, 3.2, 8.29], [1.44, 0.92, 8.9], [0.0, 0.0, 9.72], [1.44, 3.54, 10.56], [2.88, 1.34, 11.07], [1.44, 2.2, 11.92], [0.0, 3.06, 12.77], [1.44, 0.86, 13.26], [0.0, 0.0, 14.12], [1.44, 3.54, 14.97], [0.0, 1.34, 15.46], [1.44, 2.2, 16.32], [0.0, 3.06, 17.17], [1.44, 0.86, 17.66], [0.0, 0.0, 18.52], [1.44, 3.56, 19.4], [0.0, 1.34, 19.91], [1.44, 2.22, 20.7], [0.0, 3.12, 21.57], [1.44, 1.02, 22.17], [0.0, 8.76, 22.9], [1.44, 3.79, 23.91], [2.87, 6.0, 6.54], [1.44, 6.52, 7.52], [0.0, 7.6, 8.29], [1.44, 5.32, 8.9], [0.0, 4.4, 9.72], [1.44, 7.94, 10.56], [2.88, 5.74, 11.07], [1.44, 6.6, 11.92], [0.0, 7.46, 12.77], [1.44, 5.26, 13.26], [0.0, 4.4, 14.12], [1.44, 7.94, 14.97], [0.0, 5.74, 15.46], [1.44, 6.6, 16.32], [0.0, 7.46, 17.17], [1.44, 5.26, 17.66], [0.0, 4.4, 18.52], [1.44, 7.95, 19.4], [0.0, 5.74, 19.92], [1.44, 6.61, 20.71], [2.88, 7.52, 21.58], [1.44, 5.42, 22.19], [0.0, 4.34, 22.91], [1.44, 8.23, 23.92], [2.86, 7.43, 36.66], [1.43, 0.1, 34.61], [2.87, 7.44, 32.54], [1.43, 0.11, 30.47], [0.0, 7.44, 28.43], [1.44, 0.11, 26.37], [2.86, 4.5, 36.66], [1.43, 5.96, 34.61], [2.87, 4.5, 32.54], [1.43, 5.97, 30.48], [0.0, 4.48, 28.41], [1.45, 5.97, 26.42], [2.86, 1.56, 36.66], [1.43, 3.03, 34.61], [2.87, 1.57, 32.54], [1.43, 3.03, 30.47], [0.0, 1.57, 28.38], [1.45, 3.02, 26.35]], "relaxed_positions_A": [[2.87, 1.6, 6.54], [1.44, 2.12, 7.52], [0.0, 3.2, 8.29], [1.44, 0.92, 8.9], [0.0, 0.0, 9.72], [1.44, 3.54, 10.56], [2.88, 1.34, 11.07], [1.44, 2.2, 11.92], [0.0, 3.06, 12.77], [1.44, 0.86, 13.26], [0.0, 0.0, 14.12], [1.44, 3.54, 14.97], [0.0, 1.34, 15.46], [1.44, 2.2, 16.32], [0.0, 3.06, 17.17], [1.44, 0.86, 17.66], [0.0, 0.0, 18.52], [1.44, 3.54, 19.37], [0.0, 1.34, 19.89], [1.44, 2.21, 20.72], [0.0, 3.12, 21.54], [1.44, 1.0, 22.16], [0.0, 8.74, 22.91], [1.44, 3.76, 23.9], [2.87, 6.0, 6.54], [1.44, 6.52, 7.52], [0.0, 7.6, 8.29], [1.44, 5.32, 8.9], [0.0, 4.4, 9.72], [1.44, 7.94, 10.56], [2.88, 5.74, 11.07], [1.44, 6.6, 11.92], [0.0, 7.46, 12.77], [1.44, 5.26, 13.26], [0.0, 4.4, 14.12], [1.44, 7.94, 14.97], [0.0, 5.74, 15.46], [1.44, 6.6, 16.32], [0.0, 7.46, 17.17], [1.44, 5.26, 17.66], [0.0, 4.4, 18.52], [1.44, 7.94, 19.37], [0.0, 5.73, 19.89], [1.44, 6.6, 20.72], [2.88, 7.52, 21.55], [1.44, 5.4, 22.17], [0.0, 4.33, 22.92], [1.44, 8.18, 23.9], [2.87, 7.42, 36.55], [1.43, 0.09, 34.51], [2.88, 7.43, 32.44], [1.44, 0.1, 30.41], [0.0, 7.43, 28.38], [1.44, 0.11, 26.4], [2.87, 4.49, 36.55], [1.43, 5.96, 34.51], [2.88, 4.5, 32.44], [1.44, 5.96, 30.4], [0.0, 4.48, 28.36], [1.44, 5.97, 26.39], [2.87, 1.56, 36.55], [1.43, 3.02, 34.51], [2.88, 1.56, 32.44], [1.44, 3.03, 30.41], [0.0, 1.57, 28.37], [1.44, 3.0, 26.36]], "largest_force_eV_per_A": 0.017}, "notes_on_the_results": {"known_limit": "Against measurements of liquid metals on crystals with a gap, this method's works of separation did worse than predicting no change. They are those of ideal, clean faces, and can be many times the measured ones, above all on diamond, SiC and nitrides. ", "warnings": ["The Fermi level has reached r²SCAN's own conduction band, whose carriers hold it back, so the barriers are less sure. The edges are read just behind the relaxed atoms.", "A negative barrier's size isn't reliable, since the edges were corrected after the charge had settled, and the k-mesh misses the band's extremum. It means that there is little or no barrier, and that the other is about the gap."]}, "run_times": ["structure search with the learned potential PET-MAD and D3 (66 atoms): 194 s on 16 vCPUs (AMD EPYC).", "r²SCAN+rVV10 potentials and edges of a bulk crystal in our DFT code (6 atoms): 4 s on 16 vCPUs (AMD EPYC).", "HSE06 band edges of a bulk crystal in our DFT code (6 atoms): 5 s on 16 vCPUs (AMD EPYC).", "r²SCAN+rVV10 relaxation of a slab in our DFT code, 3 runs (18 to 66 atoms): 33 to 185 s each on 16 vCPUs (Intel Xeon).", "r²SCAN+rVV10 single point of a slab in our DFT code, 3 runs (18 to 66 atoms): 51 to 159 s each on 16 vCPUs (Intel Xeon)."]}